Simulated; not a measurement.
{"reaction": "PtF6 + SiHCl3 → Pt(SiCl3)F5 + HF", "what": "Silylation in the gas: the SiCl3 of SiHCl3 takes the place of F on Pt, and that leaves with its H.", "about": "One reaction of two uncharged molecules in the gas. The first is a precursor for atomic layer or chemical vapour deposition, a fragment of one or the product of its earlier exchanges, and the other a co-reactant, etchant, by-product or radical that it may meet. Such reactions run where doses overlap, and are only analogues of those on a surface. The reaction was listed by rule, so the same pair may react faster in another way, and its molecules may never have been made. Each is taken as a monomer, though some, such as BH3 and many of Al's, dimerise. Formulas show which atoms are joined, and no multiple bonds.", "method": {"program": "PySCF 2.15.1, in Gaussian basis sets with density fitting. Elements beyond Kr have scalar-relativistic core potentials, and lighter ones no relativity.", "search": "The learned potential OrbMol-v2 searched each molecule's shapes, conformers and spins. It sought the path from random guesses with the bonds half made, and by drawing the free molecules together, and followed each saddle down on both sides. Isomers of one complex are taken to interconvert freely.", "structures": "The lowest few forms of each molecule and the lowest path's saddles were relaxed in ωB97X-D3(BJ), in def2-TZVP with def2-SVP on C and H. So were that path's intermediates, and the reactants' complex and the deepest one where the potential binds them by over 34 kJ/mol, in one whole spin. That functional also gave the harmonic vibrations (by finite differences), the dipoles, the Mayer bond orders and the Hirshfeld charges, whose free atoms are spherical, spin-restricted Hartree–Fock ones."}, "no_result": "No minimum was found in which Pt(SiCl3)F5 stays as it's written. In ωB97X-D3(BJ) the lowest of its 9 starts relaxed to a form in which a new Si–F bond has formed. So no path was sought.", "run_times": ["search over shapes, conformers and spins, with the learned potential OrbMol-v2, 4 runs (2 to 10 atoms): 12 to 79 s each on 4 vCPUs (AMD EPYC, Intel Xeon).", "ωB97X-D3(BJ) relaxations and vibrations, and single points in four functionals, in PySCF, 2 runs (7 to 10 atoms): 4,288 to 17,936 s each on 16 vCPUs (AMD EPYC).", "ωB97X-D3(BJ) relaxations and vibrations, and single points in four functionals, in PySCF (5 atoms): 83 s on 8 vCPUs (Intel Xeon).", "ωB97X-D3(BJ) relaxations and vibrations, and single points in four functionals, in PySCF (2 atoms): 10 s on 4 vCPUs (AMD EPYC)."]}